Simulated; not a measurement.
{"series": "Wet etching by HF₂⁻, with 2 further water molecules: Ge(GeH₃)–GeH₃, with H or OH on the centre", "what_changes": "the number of OH groups on the centre", "about": "These values are gathered from the members' own records, and the series may have further members that aren't given here. A pair of members is compared in the methods that have both. The methods disagree on it if two put it in opposite orders, each by more than any stated margin, and it's otherwise too close to tell if one is within that margin. Signs are counted likewise. A percentage is null where the mean size is within the margin. Agreement between methods doesn't show that they're right.", "quantities": [{"quantity": "the free-energy barrier at 25 °C, in kJ/mol, as the largest rise from the separate reactants, their complex or an intermediate", "methods_and_checks": ["Each cluster is a free molecule, whose name gives the bond that breaks after a dash, or as atoms 1 and 2 of its SMILES, and one step's rate isn't a film's etch rate. The functionals' values are def2-TZVPD single points by PySCF 2.15.1, in SMD water unless another continuum is named, on B3LYP-D4's structures, which a learned potential proposed, and with B3LYP-D4's vibrations. Any CCSD(T) is Psi4 1.11's DLPNO, with MP2's correction to the basis limit and ωB97M-V's solvation. The separate reactants are the cluster alone, and the etchant with its waters, each at 1 mol/L but for water, which is pure. Every method's barrier is along the path whose top is the lowest found by ωB97M-V, though it may start from a minimum beside that path, and every method's highest free energy is on that same path, which needn't be the lowest by the other methods. These calculations missed their check against measurements. ωB97M-V's barriers are 13 kJ/mol (17%) off on average for molecules in water, and order 49 of 53 clearly different pairs rightly, but its differences are about as far off as the measured ones are large. Against films' etch rates it's 27 kJ/mol (30%) off for Si, Ge and their compounds, and 44 (54%) too low for metals' oxides. It orders only 24 of 35 clear pairs of films rightly, and wrongly makes nitride faster than silica in dilute HF, and Ge slower than Si in H₂O₂."], "members": [{"member": "GeH₂(GeH₃)–GeH₃", "note": "Direct. Its record lists a doubt.", "ωB97M-V": 155.1, "PBE0-D3(BJ)": 164.8, "r²SCAN-D4": 157.2, "LC-ωPBE-D3(BJ)": 174.2, "ωB97M-V in C-PCM": 160.9}, {"member": "Ge(GeH₃)(OH)₂–GeH₃", "note": "Direct.", "ωB97M-V": 134.2, "PBE0-D3(BJ)": 128.4, "r²SCAN-D4": 114.8, "LC-ωPBE-D3(BJ)": 146.6, "ωB97M-V in C-PCM": 123.4}], "agreement": {"margin": 4.0, "all methods": {"on_each_member's_sign": {"agree": 2, "disagree": 0}, "on_each_pair's_order": {"agree": 1, "disagree": 0}}, "PBE0-D3(BJ) against ωB97M-V": {"on_each_member's_sign": {"agree": 2, "disagree": 0}, "on_each_pair's_order": {"agree": 1, "disagree": 0}, "mean_difference": 1.95, "mean_absolute_difference_as_percent_of_the_mean_size": 5.4, "mean_absolute_difference_in_changes_between_members_as_percent_of_their_mean_size": 74.2}, "r²SCAN-D4 against ωB97M-V": {"on_each_member's_sign": {"agree": 2, "disagree": 0}, "on_each_pair's_order": {"agree": 1, "disagree": 0}, "mean_difference": -8.65, "mean_absolute_difference_as_percent_of_the_mean_size": 7.4, "mean_absolute_difference_in_changes_between_members_as_percent_of_their_mean_size": 102.9}, "LC-ωPBE-D3(BJ) against ωB97M-V": {"on_each_member's_sign": {"agree": 2, "disagree": 0}, "on_each_pair's_order": {"agree": 1, "disagree": 0}, "mean_difference": 15.8, "mean_absolute_difference_as_percent_of_the_mean_size": 10.9, "mean_absolute_difference_in_changes_between_members_as_percent_of_their_mean_size": 32.1}, "ωB97M-V in C-PCM against ωB97M-V": {"on_each_member's_sign": {"agree": 2, "disagree": 0}, "on_each_pair's_order": {"agree": 1, "disagree": 0}, "mean_difference": -2.5, "mean_absolute_difference_as_percent_of_the_mean_size": 5.7, "mean_absolute_difference_in_changes_between_members_as_percent_of_their_mean_size": 79.4}}}, {"quantity": "the path's highest free energy above the separate reactants at 25 °C, in kJ/mol", "methods_and_checks": ["Each cluster is a free molecule, whose name gives the bond that breaks after a dash, or as atoms 1 and 2 of its SMILES, and one step's rate isn't a film's etch rate. The functionals' values are def2-TZVPD single points by PySCF 2.15.1, in SMD water unless another continuum is named, on B3LYP-D4's structures, which a learned potential proposed, and with B3LYP-D4's vibrations. Any CCSD(T) is Psi4 1.11's DLPNO, with MP2's correction to the basis limit and ωB97M-V's solvation. The separate reactants are the cluster alone, and the etchant with its waters, each at 1 mol/L but for water, which is pure. Every method's barrier is along the path whose top is the lowest found by ωB97M-V, though it may start from a minimum beside that path, and every method's highest free energy is on that same path, which needn't be the lowest by the other methods. These calculations missed their check against measurements. ωB97M-V's barriers are 13 kJ/mol (17%) off on average for molecules in water, and order 49 of 53 clearly different pairs rightly, but its differences are about as far off as the measured ones are large. Against films' etch rates it's 27 kJ/mol (30%) off for Si, Ge and their compounds, and 44 (54%) too low for metals' oxides. It orders only 24 of 35 clear pairs of films rightly, and wrongly makes nitride faster than silica in dilute HF, and Ge slower than Si in H₂O₂."], "members": [{"member": "GeH₂(GeH₃)–GeH₃", "ωB97M-V": 155.1, "PBE0-D3(BJ)": 164.8, "r²SCAN-D4": 157.2, "LC-ωPBE-D3(BJ)": 174.2, "ωB97M-V in C-PCM": 160.9}, {"member": "Ge(GeH₃)(OH)₂–GeH₃", "ωB97M-V": 134.2, "PBE0-D3(BJ)": 128.4, "r²SCAN-D4": 114.8, "LC-ωPBE-D3(BJ)": 146.6, "ωB97M-V in C-PCM": 123.4}], "agreement": {"margin": 4.0, "all methods": {"on_each_member's_sign": {"agree": 2, "disagree": 0}, "on_each_pair's_order": {"agree": 1, "disagree": 0}}, "PBE0-D3(BJ) against ωB97M-V": {"on_each_member's_sign": {"agree": 2, "disagree": 0}, "on_each_pair's_order": {"agree": 1, "disagree": 0}, "mean_difference": 1.95, "mean_absolute_difference_as_percent_of_the_mean_size": 5.4, "mean_absolute_difference_in_changes_between_members_as_percent_of_their_mean_size": 74.2}, "r²SCAN-D4 against ωB97M-V": {"on_each_member's_sign": {"agree": 2, "disagree": 0}, "on_each_pair's_order": {"agree": 1, "disagree": 0}, "mean_difference": -8.65, "mean_absolute_difference_as_percent_of_the_mean_size": 7.4, "mean_absolute_difference_in_changes_between_members_as_percent_of_their_mean_size": 102.9}, "LC-ωPBE-D3(BJ) against ωB97M-V": {"on_each_member's_sign": {"agree": 2, "disagree": 0}, "on_each_pair's_order": {"agree": 1, "disagree": 0}, "mean_difference": 15.8, "mean_absolute_difference_as_percent_of_the_mean_size": 10.9, "mean_absolute_difference_in_changes_between_members_as_percent_of_their_mean_size": 32.1}, "ωB97M-V in C-PCM against ωB97M-V": {"on_each_member's_sign": {"agree": 2, "disagree": 0}, "on_each_pair's_order": {"agree": 1, "disagree": 0}, "mean_difference": -2.5, "mean_absolute_difference_as_percent_of_the_mean_size": 5.7, "mean_absolute_difference_in_changes_between_members_as_percent_of_their_mean_size": 79.4}}}]}